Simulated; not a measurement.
{"property": "how strain changes a point defect's energies", "host": "monoclinic HfO2", "formula": "HfO2", "defect": "Y on a site of Hf paired with an interstitial F", "symbol": "Y_Hf–F_i", "method": "Plane-wave PAW DFT, in a supercell of 144 sites with one k-point away from Γ, Gaussian smearing of 0.01 eV and no symmetry, at 0 K and without vibrations, dispersion or spin–orbit coupling. Each charge starts from its own lowest site, structure and spin, which a search of many sites, rebonded shapes and random moves had found in r²SCAN and HSE06, without strain and with an older build. HSE06 relaxed the atoms to 0.005 eV/Å without strain, and to 0.01 at each strain of the series. DD-r²SCAN and r²SCAN each moved the atoms again, without strain. Each method has its own lattice and elastic constants, and its cutoff's middle is 510 eV in HSE06, 570 eV in DD-r²SCAN and 570 eV in r²SCAN. DD-r²SCAN is a dielectric-dependent global hybrid on r²SCAN, whose 22.0% of exact exchange is the inverse of r²SCAN's optical permittivity. Each relaxed cell was searched for lower electronic states. A strained one starts from the unstrained structure and magnetic order, so another form may come lower under strain. Dipoles come from the stress less the perfect supercell's, averaged over the defect's own symmetry. Charged formation energies have Kumagai and Oba's correction, with r²SCAN's static permittivity and its slope in the strain. Their dipoles take the band edge's own slope, in place of the program's estimated offset.", "known_error": "Against measurements, and as a share of their mean size, HSE06 missed the volumes of 12 dopants in Si, Ge, GaAs and diamond by 20% on average, the pressure shifts of 16 levels in Si, Ge, GaAs and InP by 19%, and the traceless dipoles of 6 defects in Si and diamond by 26%, with every clear sign right. Most of those levels' shifts are largely the band's own. No other host was checked, and so no oxide or nitride.", "definitions": "Strain and stress are positive in tension. The conventional cell's a lies along x and its b in the plane of x and y, and tensors are listed as xx, yy, zz, yz, xz and xy. The elastic dipole is minus the formation energy's slope in the strain, with the atoms' chemical potentials fixed. The relaxation volume is that energy's slope in the pressure, where 1 Å³ is 6.24 meV/GPa. It's the crystal's change of volume at a fixed number of sites. An atom's listed neighbours are only its nearest, and may leave out bonds that are over about a tenth longer. A charged defect's values depend on where its electrons go, and have the Fermi level tied to the valence band's top unless they name the conduction band. Where a strain splits either edge, dipoles and slopes take its mean, while the series takes the highest valence state and the lowest conduction one. Under biaxial strain the crystal is a film on the named plane with a free face, and under uniaxial stress a bar along the named direction with free sides, both by linear elasticity. The values hold only for the printed form and its copies under the host's symmetry. Any form on an unlike site or along an unlike bond wasn't strained, though it can lie close in energy and have slopes of the other sign.", "notes": ["By the search it can also take the charge -1, 0 and +1, at which it wasn't strained."], "host_crystal": {"space_group": "P2_1/c", "a_b_c_Å": {"HSE06": [5.127, 5.174, 5.302], "DD-r²SCAN": [5.102, 5.164, 5.274], "r²SCAN": [5.113, 5.182, 5.295]}, "β_in_HSE06_degrees": 99.6, "volume_per_atom_Å3": {"HSE06": 11.56, "DD-r²SCAN": 11.42, "r²SCAN": 11.53}, "bulk_modulus_GPa": {"HSE06": 209, "DD-r²SCAN": 202, "r²SCAN": 195}, "elastic_constants_in_HSE06_GPa": {"C11": 358, "C12": 180, "C13": 107, "C15": 45, "C22": 421, "C23": 174, "C25": -9, "C33": 305, "C35": 2, "C44": 97, "C46": -11, "C55": 101, "C66": 141}, "band_gap_eV": {"HSE06": 5.72, "DD-r²SCAN": 6.59, "r²SCAN": 4.59}, "gap_under_pressure_meV_per_GPa": {"HSE06": 0.4, "DD-r²SCAN": 7.8, "r²SCAN": 5.4}, "dipole_to_add_per_unit_charge_for_the_conduction_band_in_HSE06_eV": [0.9, 1.7, -2.1, 0.0, -2.7, 0.0]}, "states": [{"charge": -2, "net_spin_μB": 0, "structure_in_HSE06": {"point_group_within_0.1_Å": "1", "in_words": "One Y has 7 O at 2.19 to 2.42 Å and 1 F at 2.44 Å, and lies 0.16 Å from a site of Hf, which in the perfect crystal has 7 neighbours at a mean 2.15 Å. One F lies between the sites, with 2 Hf at 2.19 to 2.26 Å, 5 O at 2.32 to 2.51 Å and 1 Y at 2.44 Å. One O has 2 Hf at 2.00 to 2.08 Å, 1 Y at 2.24 Å and 1 F at 2.32 Å, and lies 0.76 Å from a site of O, which in the perfect crystal has 3 neighbours at a mean 2.08 Å. The host's other largest moves are O by 0.35 Å and O by 0.31 Å.", "nearest_atoms_Å": ["Y 1.21 0.62 -0.07", "O -0.18 -0.95 -0.87", "F -1.00 0.30 0.91", "Hf -1.49 -1.84 0.36", "Hf -1.10 0.20 -2.34", "Hf -1.95 0.27 2.88", "O 0.24 2.46 0.60", "O 2.02 -0.87 1.41", "O 0.50 1.40 -2.04", "O -2.74 1.81 1.56", "O 2.94 1.84 -1.12", "O -0.92 -1.47 2.43", "O 2.54 -0.90 -1.34", "O 2.51 1.77 1.61", "O 0.17 -1.09 -3.27", "O -3.20 -0.79 1.32"]}, "Bader_charges_and_volumes_in_HSE06": "Y +2.27 e and 11.3 Å³; F -0.82 e and 10.0 Å³; O -1.35 e and 11.8 Å³; the perfect host's Hf +2.77 e and 9.8 Å³; the perfect host's O -1.39 e and 12.5 Å³", "elastic_dipole_eV": {"HSE06": [15.1, 11.9, 11.3, -0.5, 2.3, -3.1], "DD-r²SCAN": [16.8, 11.4, 15.2, -0.6, 2.3, -3.1], "r²SCAN": [16.2, 11.5, 14.5, -0.5, 2.2, -3.0]}, "relaxation_volume_Å3": {"HSE06": 9.6, "DD-r²SCAN": 12.0, "r²SCAN": 11.9}, "relaxation_volume_with_the_Fermi_level_at_the_conduction_band_Å3": {"HSE06": 9.5, "DD-r²SCAN": 9.5, "r²SCAN": 10.1}, "slopes_of_the_formation_energy": {"meV_per_%_of_biaxial_strain": {"(0 0 1)": {"HSE06": -158, "DD-r²SCAN": -130, "r²SCAN": -131}}, "meV_per_%_of_strain_under_uniaxial_stress": {"[1 0 0]": {"HSE06": -80, "DD-r²SCAN": -99, "r²SCAN": -92}}}}], "agreement_of_the_methods": "Each of the defect's volumes and slopes has 3 methods. Of the 4 that aren't close to zero, they agree on every sign, and their range is a median 19% of the largest size.", "series_in_HSE06": {"hydrostatic_pressure": {"volume_change_%": [-1.5, 0.0, 1.5], "pressure_GPa": [3.05, 0.0, -3.16], "band_gap_eV": [5.732, 5.718, 5.723], "charge_-2": {"change_in_formation_energy_meV": [214, 0, -169], "mean_distance_from_Y_to_its_7_nearest_O_Å": [2.288, 2.298, 2.309], "mean_distance_from_F_to_its_2_nearest_Hf_Å": [2.218, 2.222, 2.224]}}, "biaxial_strain_on_(0 0 1)": {"strain_%": [-2.0, -1.0, 0.0, 1.0, 2.0], "stress_GPa": [-8.91, -4.41, 0.0, 4.24, 8.28], "volume_change_per_unit_strain": 1.08, "band_gap_eV": [5.882, 5.782, 5.718, 5.67, 5.63], "rise_of_the_valence_top_beyond_its_mean_slope_meV": [-37, -8, 0, -7, -28], "charge_-2": {"change_in_formation_energy_meV": [377, 168, 0, -146, -278], "mean_distance_from_Y_to_its_7_nearest_O_Å": [2.288, 2.293, 2.298, 2.304, 2.31], "mean_distance_from_F_to_its_2_nearest_Hf_Å": [2.23, 2.224, 2.222, 2.223, 2.225]}}, "uniaxial_stress_along_[1 0 0]": {"strain_%": [-1.0, 0.0, 1.0], "stress_GPa": [-2.48, 0.0, 2.59], "volume_change_per_unit_strain": 0.49, "band_gap_eV": [5.737, 5.718, 5.7], "charge_-2": {"change_in_formation_energy_meV": [82, 0, -79], "mean_distance_from_Y_to_its_7_nearest_O_Å": [2.298, 2.298, 2.298], "mean_distance_from_F_to_its_2_nearest_Hf_Å": [2.225, 2.222, 2.217]}}}, "run_times": ["HSE06 relaxation and search for lower states of the perfect supercell, in the DFT code (144 atoms): 42 s on one H200.", "HSE06 relaxation and search for lower states, in the DFT code (145 atoms): 42 s on one H100.", "HSE06 relaxations and searches for lower states under strain of the perfect supercell, in the DFT code, 2 runs (144 atoms): 76 to 92 s each on one H200.", "HSE06 relaxations and searches for lower states under strain of the perfect supercell, in the DFT code (144 atoms): 138 s on one H100.", "HSE06 relaxations and searches for lower states under strain, in the DFT code (145 atoms): 275 s on one H100.", "DD-r²SCAN relaxation and search for lower states of the perfect supercell, in the DFT code (144 atoms): 56 s on one H200.", "DD-r²SCAN relaxation and search for lower states, in the DFT code (145 atoms): 57 s on one H100.", "r²SCAN relaxation and search for lower states of the perfect supercell, in the DFT code (144 atoms): 178 s on 16 vCPUs (AMD EPYC).", "r²SCAN relaxation and search for lower states, in the DFT code (145 atoms): 260 s on 16 vCPUs (AMD EPYC 9755)."]}